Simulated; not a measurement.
{"material": "Pm-3m TmTl(100) on Cm AlGa₃N₄(010) [wurtzite (11-20)]", "family": "metals on semiconductors and insulators", "design": {"substrate": "AlGa3N4", "film": "TmTl", "fit": 1}, "method": "One abrupt interface between two stoichiometric slabs in vacuum, at 0 K, with the film strained to the substrate. Indices are on the axes of each space group's standard setting. Each crystal was relaxed beforehand in r²SCAN+rVV10 in VASP. The learned potential PET-MAD ranked its faces and endings, and with D3 chose the arrangement, and but for magnetic metals and some other magnets set the film's thinning and inner displacements and each slab's far face, which DFT holds as they are. r²SCAN+rVV10 in our DFT code (PAW, 480 eV, dipole correction) relaxed up to 6 Å on each side of the interface, and the same atoms of each slab alone, for up to three pairs of endings. The values are those of the pair with the highest work of separation less the cost of its two cuts, which is the potential's less what the bare slabs gain in DFT. Band edges are those of the unstrained bulk crystals in HSE06, plus any spin–orbit shift from r²SCAN in VASP, lined up by the atoms' potentials in each slab's middle, and followed to the interface along any field there.", "check_against_measurements": {"summary": "The barriers were compared with published measurements on 249 pairs, whatever face was measured and with a pair's two barriers related by its measured gap, and were 0.45 eV off for electrons and 0.53 for holes (root mean square), with the largest misses on wide gaps. Their differences between two substrates under one metal beat predicting none, though for electrons only narrowly without the gaps of over 5 eV, but those between two metals on one substrate didn't: they were 0.44 eV off against 0.38, though 70% of those measured at 0.2 eV or more had the right sign. The works were compared with those of 62 pairs, mostly from liquid drops on ceramics or glass and then raised by 28% (the median by which the solid metals' calculated surface energies exceed their liquids' measured surface tensions), and were 0.76 J/m² too high on average, most of all on nitrides, SiC and diamond, and their differences were worse than predicting none (1.04 against 0.54 J/m²). The dipole is unchecked. Where two metals' barriers were calculated to differ by 0.65 eV or more, the measured difference was typically a third of that, so a ranking of metals is the calculation's, and may not hold in real contacts. The 25 electron barriers that were calculated at 0.6 eV or less, with 1.5 eV or more for holes, were 0.5 eV too low on average. About a fifth of the library was added after this comparison: most of its magnets, ordered alloys and semimetals, every crystal of over 24 atoms, and those with Pr, Nd or a noble gas. Eleven electron barriers with those metals, seven of them Cr's, were then 0.77 eV off, or 0.43 without Cr on BN, which was 2.2 eV too low. Three more were stopped unfinished.", "properties": {"electron barrier": {"bar": "missed, with an error in a change of substrate of 0.63 eV, against a bar of 0.40 and 1.31 for predicting no change", "least_change_taken_as_resolved": "0.65 eV"}, "hole barrier": {"bar": "missed, with an error in a change of substrate of 0.80 eV, against a bar of 0.40 and 1.71 for predicting no change", "least_change_taken_as_resolved": "0.8 eV"}}, "failed": {"a barrier's change between two metals on one substrate": "an error of 0.44 eV, against a bar of 0.40 and 0.38 for predicting no change", "work of separation": "an error in a change of 1.04 J/m², against a bar of 0.45 and 0.54 for predicting no change"}}, "known_limit": "Against measurements of liquid metals on crystals with a gap, this method's works of separation did worse than predicting no change. They are those of ideal, clean faces, and can be many times the measured ones, above all on diamond, SiC and nitrides. Where our DFT code holds a lanthanide's 4f shell in the core, it uses pslibrary's PAW files with an added f projector. That projector was set by agreement with VASP, so a repeat in VASP isn't wholly independent. Our DFT code often warns that a k-mesh, which is shifted off Γ, lacks the crystal's symmetry. For 107 bulk crystals with that warning, the HSE06 gaps were within 0.1 eV of VASP's. Its effect on the slabs is untested.", "warnings": ["The 4f electrons of Tm are held in the core, as for a trivalent atom, by pslibrary's PAW files with an added f projector that was set by agreement with VASP.", "AlGa₃N₄ is a small ordered cell, which stands for a crystal whose mixed atoms are usually disordered. Its gap and band edges may differ from a random one's by a few tenths of an eV.", "Nothing tests how far the two crystals would react in time, or whether this interface could be grown. Other faces, endings or oxygen contents can give very different values."], "substrate": {"formula": "AlGa3N4", "space_group": "Cm", "lattice_lengths_A": [11.642, 3.161, 5.475], "face": "(010)", "cells_in_the_ending": 1, "outer_planes_before_relaxing": "AlGa₃N₄, AlGa₃N₄ at 1.6 Å", "on_the_relaxed_bare_face": "each element's outermost atom lies at a depth of 0.0 Å for N, 0.2 Å for Ga and 0.3 Å for Al", "hse06_gap_eV": 3.73, "r2scan_rvv10_gap_without_spin_orbit_coupling_eV": 2.87, "spin_orbit_coupling_included": true, "bare_ionisation_energy_eV": 6.68, "bare_electron_affinity_eV": 2.95}, "film": {"formula": "TmTl", "space_group": "Pm-3m", "lattice_lengths_A": [3.707, 3.707, 3.707], "face": "(100)", "cells_in_the_ending": 1, "outer_planes_before_relaxing": "Tm, Tl at 1.9 Å", "on_the_relaxed_bare_face": "each element's outermost atom lies at a depth of 0.0 Å for Tm and 1.7 Å for Tl", "note": "The lattice lengths are the unstrained crystal's, and the bare levels the strained film's.", "bare_work_function_eV": 3.46}, "fit": "4 cells of TmTl(100) on 1 of AlGa₃N₄(010), with [011] along [001], in 56.3 Å² and 128 atoms; the film is strained by +4.4% and −2.0% in the plane and −1.5% along its normal", "values": {"electron_barrier_eV": 1.39, "hole_barrier_eV": 2.34, "work_of_separation_J_per_m2": 3.55, "shortest_distance_across_A": 2.11, "interface_dipole_eV": -0.88}, "standard_errors": {}, "definitions": {"electron_barrier_eV": "The substrate's conduction edge less the Fermi level.", "hole_barrier_eV": "The Fermi level less the substrate's valence edge.", "work_of_separation_J_per_m2": "The energy to part the interface into two relaxed slabs, with the film still strained.", "shortest_distance_across_A": "The shortest distance between an atom of the substrate and one of the film.", "interface_dipole_eV": "How far joining raises the film's levels against the substrate's, from where a common vacuum level puts them."}, "search": ["the learned potential PET-MAD, with D3's dispersion, relaxed 32 placings of 2 pairs of endings, and has a work of separation of 3.40 J/m² for this one", "AlGa₃N₄ ends, before relaxing and in one cell of its face, in AlGa₃N₄, AlGa₃N₄ at 1.6 Å", "TmTl ends, before relaxing and in one cell of its face, in Tm, Tl at 1.9 Å", "AlGa₃N₄'s indices are on its ordered cell's axes, and its (010) is the (11-20) face of its parent wurtzite", "the potential has no spin, and was given Y in place of Tm"], "other_endings": [], "bonding": "shortest distance across 2.11 Å (Tm–N, the film's atom first); contacts within 1.17 times their covalent radii and 0.7 Å of both atoms' shortest: Tm–N 7.1 per nm² at 2.11–2.13 Å", "structure": {"cell_A": [[5.475, 0.0, 0.0], [0.001, 10.274, 0.0], [0.0, 0.0, 46.08]], "symbols": "Ga Ga Ga Al N N N N Ga Ga Ga Al N N N N Ga Ga Ga Al N N N N Ga Ga Ga Al N N N N Ga Ga Ga Al N N N N Ga Ga Ga Al N N N N Ga Ga Ga Al N N N N Ga Ga Ga Al N N N N Ga Ga Ga Al N N N N Ga Ga Ga Al N N N N Ga Ga Ga Al N N N N Ga Ga Ga Al N N N N Tl Tm Tl Tm Tl Tm Tl Tm Tl Tm Tl Tm Tl Tm Tl Tm Tl Tm Tl Tm Tl Tm Tl Tm Tl Tm Tl Tm Tl Tm Tl Tm", "substrate_atoms": 96, "positions_from_the_learned_potential_A": [[2.54, 5.03, 7.03], [1.08, 2.45, 7.04], [2.56, 10.17, 7.03], [1.09, 7.61, 7.06], [2.76, 3.22, 6.89], [0.88, 0.65, 6.78], [2.71, 8.36, 6.83], [0.9, 5.85, 6.82], [5.45, 0.0, 8.35], [3.67, 7.72, 8.36], [5.46, 5.15, 8.35], [3.66, 2.59, 8.38], [0.04, 8.32, 8.41], [3.65, 5.78, 8.39], [5.44, 3.2, 8.4], [3.65, 0.69, 8.39], [2.73, 5.14, 10.0], [0.92, 2.58, 10.01], [2.74, 0.01, 10.0], [0.92, 7.72, 10.0], [2.78, 3.17, 9.99], [0.9, 0.63, 9.97], [2.71, 8.34, 9.98], [0.91, 5.81, 9.97], [5.48, 10.27, 11.56], [3.65, 7.72, 11.56], [0.01, 5.16, 11.56], [3.65, 2.59, 11.56], [0.04, 8.31, 11.56], [3.65, 5.77, 11.56], [5.44, 3.21, 11.56], [3.66, 0.69, 11.56], [2.74, 5.14, 13.14], [0.91, 2.58, 13.14], [2.75, 0.02, 13.14], [0.92, 7.72, 13.14], [2.78, 3.17, 13.14], [0.91, 0.64, 13.14], [2.7, 8.34, 13.14], [0.92, 5.83, 13.14], [5.48, 10.27, 14.72], [3.65, 7.72, 14.72], [0.01, 5.16, 14.72], [3.65, 2.59, 14.72], [0.04, 8.31, 14.72], [3.65, 5.77, 14.72], [5.44, 3.21, 14.72], [3.66, 0.69, 14.72], [2.74, 5.14, 16.3], [0.91, 2.58, 16.3], [2.75, 0.02, 16.3], [0.92, 7.72, 16.3], [2.78, 3.17, 16.3], [0.91, 0.64, 16.3], [2.7, 8.34, 16.3], [0.92, 5.83, 16.3], [5.48, 10.27, 17.88], [3.65, 7.72, 17.88], [0.01, 5.16, 17.88], [3.65, 2.59, 17.88], [0.04, 8.31, 17.88], [3.65, 5.77, 17.88], [5.44, 3.21, 17.88], [3.66, 0.69, 17.88], [2.74, 5.14, 19.45], [0.92, 2.58, 19.45], [2.75, 0.02, 19.45], [0.91, 7.72, 19.45], [2.77, 3.18, 19.46], [0.92, 0.64, 19.47], [2.7, 8.34, 19.47], [0.92, 5.82, 19.47], [0.0, 10.27, 21.03], [3.65, 7.72, 21.03], [0.01, 5.15, 21.04], [3.66, 2.58, 21.01], [0.03, 8.31, 21.02], [3.66, 5.78, 21.04], [5.44, 3.2, 21.04], [3.67, 0.69, 21.04], [2.76, 5.15, 22.62], [0.91, 2.58, 22.59], [2.77, 0.01, 22.6], [0.88, 7.73, 22.59], [2.75, 3.2, 22.59], [0.94, 0.65, 22.62], [2.67, 8.35, 22.62], [0.94, 5.83, 22.63], [0.12, 0.03, 24.25], [3.53, 7.75, 24.24], [0.1, 5.19, 24.25], [3.67, 2.56, 24.07], [5.42, 8.34, 24.11], [3.71, 5.77, 24.18], [5.41, 3.22, 24.15], [3.72, 0.7, 24.16], [0.47, 0.17, 39.3], [3.21, 0.17, 37.56], [0.48, 0.18, 35.71], [3.21, 0.17, 33.78], [0.47, 0.17, 31.95], [3.14, 0.24, 30.03], [0.32, 0.16, 28.14], [3.05, 0.15, 26.14], [0.47, 5.31, 39.3], [3.21, 5.31, 37.56], [0.48, 5.31, 35.71], [3.21, 5.31, 33.78], [0.47, 5.31, 31.95], [3.14, 5.24, 30.02], [0.31, 5.31, 28.13], [3.04, 5.4, 26.18], [3.21, 2.74, 39.3], [0.47, 2.74, 37.56], [3.21, 2.74, 35.71], [0.47, 2.74, 33.78], [3.21, 2.74, 31.95], [0.47, 2.74, 30.02], [3.3, 2.73, 27.95], [0.57, 2.77, 26.16], [3.21, 7.88, 39.3], [0.47, 7.88, 37.56], [3.22, 7.88, 35.71], [0.47, 7.88, 33.78], [3.21, 7.88, 31.95], [0.5, 7.87, 30.04], [3.29, 7.89, 28.21], [0.55, 7.91, 26.14]], "relaxed_positions_A": [[2.54, 5.03, 7.03], [1.08, 2.45, 7.04], [2.56, 10.17, 7.03], [1.09, 7.61, 7.06], [2.76, 3.22, 6.89], [0.88, 0.65, 6.78], [2.71, 8.36, 6.83], [0.9, 5.85, 6.82], [5.45, 0.0, 8.35], [3.67, 7.72, 8.36], [5.46, 5.15, 8.35], [3.66, 2.59, 8.38], [0.04, 8.32, 8.41], [3.65, 5.78, 8.39], [5.44, 3.2, 8.4], [3.65, 0.69, 8.39], [2.73, 5.14, 10.0], [0.92, 2.58, 10.01], [2.74, 0.01, 10.0], [0.92, 7.72, 10.0], [2.78, 3.17, 9.99], [0.9, 0.63, 9.97], [2.71, 8.34, 9.98], [0.91, 5.81, 9.97], [5.48, 10.27, 11.56], [3.65, 7.72, 11.56], [0.01, 5.16, 11.56], [3.65, 2.59, 11.56], [0.04, 8.31, 11.56], [3.65, 5.77, 11.56], [5.44, 3.21, 11.56], [3.66, 0.69, 11.56], [2.74, 5.14, 13.14], [0.91, 2.58, 13.14], [2.75, 0.02, 13.14], [0.92, 7.72, 13.14], [2.78, 3.17, 13.14], [0.91, 0.64, 13.14], [2.7, 8.34, 13.14], [0.92, 5.83, 13.14], [5.48, 10.27, 14.72], [3.65, 7.72, 14.72], [0.01, 5.16, 14.72], [3.65, 2.59, 14.72], [0.04, 8.31, 14.72], [3.65, 5.77, 14.72], [5.44, 3.21, 14.72], [3.66, 0.69, 14.72], [2.74, 5.14, 16.3], [0.91, 2.58, 16.3], [2.75, 0.02, 16.3], [0.92, 7.72, 16.3], [2.78, 3.17, 16.3], [0.91, 0.64, 16.3], [2.7, 8.34, 16.3], [0.92, 5.83, 16.3], [5.48, 10.27, 17.88], [3.65, 7.72, 17.88], [0.01, 5.16, 17.88], [3.65, 2.59, 17.88], [0.04, 8.31, 17.88], [3.65, 5.77, 17.88], [5.44, 3.21, 17.88], [3.66, 0.69, 17.88], [2.74, 5.14, 19.46], [0.91, 2.58, 19.46], [2.75, 0.02, 19.46], [0.91, 7.72, 19.46], [2.77, 3.18, 19.45], [0.92, 0.64, 19.46], [2.7, 8.34, 19.46], [0.92, 5.82, 19.47], [0.01, 10.27, 21.05], [3.64, 7.72, 21.04], [0.02, 5.16, 21.05], [3.65, 2.59, 21.02], [0.02, 8.32, 21.02], [3.66, 5.78, 21.04], [5.44, 3.21, 21.03], [3.67, 0.69, 21.03], [2.77, 5.17, 22.63], [0.9, 2.59, 22.61], [2.78, 0.02, 22.62], [0.87, 7.73, 22.61], [2.75, 3.2, 22.58], [0.95, 0.65, 22.61], [2.66, 8.35, 22.6], [0.95, 5.83, 22.62], [0.16, 0.05, 24.3], [3.48, 7.76, 24.27], [0.16, 5.22, 24.3], [3.64, 2.59, 24.09], [5.39, 8.35, 24.12], [3.73, 5.78, 24.2], [5.39, 3.23, 24.16], [3.74, 0.72, 24.17], [0.42, 0.14, 39.04], [3.16, 0.15, 37.3], [0.43, 0.15, 35.45], [3.16, 0.15, 33.51], [0.42, 0.15, 31.69], [3.1, 0.2, 29.81], [0.33, 0.14, 28.06], [2.98, 0.16, 26.08], [0.42, 5.28, 39.04], [3.16, 5.28, 37.3], [0.43, 5.29, 35.45], [3.16, 5.29, 33.51], [0.42, 5.29, 31.69], [3.09, 5.24, 29.82], [0.31, 5.29, 28.07], [2.98, 5.4, 26.14], [3.16, 2.71, 39.04], [0.42, 2.72, 37.3], [3.17, 2.72, 35.45], [0.42, 2.72, 33.51], [3.16, 2.72, 31.69], [0.47, 2.71, 29.82], [3.26, 2.73, 27.92], [0.59, 2.78, 26.12], [3.16, 7.85, 39.04], [0.42, 7.85, 37.3], [3.17, 7.86, 35.45], [0.42, 7.85, 33.51], [3.16, 7.85, 31.69], [0.47, 7.85, 29.83], [3.24, 7.87, 28.11], [0.56, 7.91, 26.08]], "largest_force_eV_per_A": 0.055}, "run_times": ["structure search with the learned potential PET-MAD and D3 (128 atoms): 315 s on 16 vCPUs (AMD EPYC).", "r²SCAN+rVV10 potentials and edges of a bulk crystal in our DFT code (8 atoms): 8 s on 16 vCPUs (Intel Xeon).", "HSE06 band edges of a bulk crystal in our DFT code (8 atoms): 14 s on 16 vCPUs (Intel Xeon).", "r²SCAN+rVV10 relaxation of a slab in our DFT code, 3 runs (32 to 128 atoms): 83 to 517 s each on 16 vCPUs (AMD EPYC, Intel Xeon).", "r²SCAN+rVV10 single point of a slab in our DFT code, 3 runs (32 to 128 atoms): 75 to 322 s each on 16 vCPUs (Intel Xeon)."]}